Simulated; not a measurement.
{"series": "The (100) films of Rh (fcc)", "what_changes": "the thickness", "about": "These values are gathered from the members' own records, and the series may have further members that aren't given here. A pair of members is compared in the methods that have both. The methods disagree on it if two put it in opposite orders, each by more than any stated margin, and it's otherwise too close to tell if one is within that margin. Signs are counted likewise. A percentage is null where the mean size is within the margin. Agreement between methods doesn't show that they're right.", "quantities": [{"quantity": "the ballistic conductance per area along [011], in 1/(fΩ m²)", "methods_and_checks": [{"for": ["0.19 nm, of Rh", "0.38 nm, of Rh2"], "about": "Plane-wave DFT in VASP, for perfect, free-standing cuts through the crystal, relaxed in r²SCAN in their shortest repeat, and scaled to each other method's lattice. Sizes are nominal. The ballistic conductance counts the open channels at 300 K, and isn't a resistivity. It hasn't been checked against measurements."}, {"for": ["0.76 nm, of Rh4", "0.95 nm, of Rh5", "1.14 nm, of Rh6", "1.33 nm, of Rh7", "1.71 nm, of Rh9", "2.28 nm, of Rh12", "3.04 nm, of Rh16"], "about": "Plane-wave DFT in VASP, for perfect, free-standing cuts through the crystal, relaxed in r²SCAN in their shortest repeat, and scaled to each other method's lattice. PBEsol+SOC has spin–orbit coupling. Sizes are nominal. The ballistic conductance counts the open channels at 300 K, and isn't a resistivity. It hasn't been checked against measurements."}], "members": [{"member": "0.19 nm, of Rh", "note": "It has moments in r²SCAN, unlike the bulk in these runs. r²SCAN tends to overestimate a metal's moments, so they may be too large or spurious.", "r²SCAN": 2.62, "PBEsol": 2.74, "RPBE": 2.59}, {"member": "0.38 nm, of Rh2", "note": "It has moments in r²SCAN, unlike the bulk in these runs. r²SCAN tends to overestimate a metal's moments, so they may be too large or spurious. The methods differ by over half on the largest moment, which is part of their spread.", "r²SCAN": 1.92, "PBEsol": 2.5, "RPBE": 2.17}, {"member": "0.76 nm, of Rh4", "note": "It has moments in r²SCAN, unlike the bulk in these runs. r²SCAN tends to overestimate a metal's moments, so they may be too large or spurious. The methods differ by over half on the largest moment, which is part of their spread.", "r²SCAN": 1.75, "PBEsol": 2.45, "RPBE": 2.03, "PBEsol+SOC": 2.26}, {"member": "0.95 nm, of Rh5", "r²SCAN": 1.75, "PBEsol": 1.79, "RPBE": 1.73, "PBEsol+SOC": 1.69}, {"member": "1.14 nm, of Rh6", "r²SCAN": 1.82, "PBEsol": 1.83, "RPBE": 1.77, "PBEsol+SOC": 1.69}, {"member": "1.33 nm, of Rh7", "r²SCAN": 1.71, "PBEsol": 1.72, "RPBE": 1.66, "PBEsol+SOC": 1.64}, {"member": "1.71 nm, of Rh9", "r²SCAN": 1.7, "PBEsol": 1.75, "RPBE": 1.67, "PBEsol+SOC": 1.61}, {"member": "2.28 nm, of Rh12", "r²SCAN": 1.8, "PBEsol": 1.86, "RPBE": 1.77, "PBEsol+SOC": 1.71}, {"member": "3.04 nm, of Rh16", "r²SCAN": 1.78, "PBEsol": 1.85, "RPBE": 1.77, "PBEsol+SOC": 1.73}], "agreement": {"margin": 0.07, "all methods": {"on_each_member's_sign": {"agree": 9, "disagree": 0}, "on_each_pair's_order": {"agree": 17, "disagree": 0, "too_close_to_tell": 19}}, "PBEsol against r²SCAN": {"on_each_member's_sign": {"agree": 9, "disagree": 0}, "on_each_pair's_order": {"agree": 19, "disagree": 0, "too_close_to_tell": 17}, "mean_difference": 0.182, "mean_absolute_difference_as_percent_of_the_mean_size": 9.7, "mean_absolute_difference_in_changes_between_members_as_percent_of_their_mean_size": 103.3}, "RPBE against r²SCAN": {"on_each_member's_sign": {"agree": 9, "disagree": 0}, "on_each_pair's_order": {"agree": 20, "disagree": 0, "too_close_to_tell": 16}, "mean_difference": 0.0344, "mean_absolute_difference_as_percent_of_the_mean_size": 4.5, "mean_absolute_difference_in_changes_between_members_as_percent_of_their_mean_size": 50.4}, "PBEsol+SOC against r²SCAN": {"on_each_member's_sign": {"agree": 7, "disagree": 0}, "on_each_pair's_order": {"agree": 3, "disagree": 0, "too_close_to_tell": 18}, "mean_difference": 0.00286, "mean_absolute_difference_as_percent_of_the_mean_size": 8.1, "mean_absolute_difference_in_changes_between_members_as_percent_of_their_mean_size": null}}}, {"quantity": "the ballistic conductance per area along [001], in 1/(fΩ m²)", "methods_and_checks": [{"for": ["0.19 nm, of Rh", "0.38 nm, of Rh2"], "about": "Plane-wave DFT in VASP, for perfect, free-standing cuts through the crystal, relaxed in r²SCAN in their shortest repeat, and scaled to each other method's lattice. Sizes are nominal. The ballistic conductance counts the open channels at 300 K, and isn't a resistivity. It hasn't been checked against measurements."}, {"for": ["0.76 nm, of Rh4", "0.95 nm, of Rh5", "1.14 nm, of Rh6", "1.33 nm, of Rh7", "1.71 nm, of Rh9", "2.28 nm, of Rh12", "3.04 nm, of Rh16"], "about": "Plane-wave DFT in VASP, for perfect, free-standing cuts through the crystal, relaxed in r²SCAN in their shortest repeat, and scaled to each other method's lattice. PBEsol+SOC has spin–orbit coupling. Sizes are nominal. The ballistic conductance counts the open channels at 300 K, and isn't a resistivity. It hasn't been checked against measurements."}], "members": [{"member": "0.19 nm, of Rh", "note": "It has moments in r²SCAN, unlike the bulk in these runs. r²SCAN tends to overestimate a metal's moments, so they may be too large or spurious.", "r²SCAN": 2.94, "PBEsol": 3.01, "RPBE": 2.89}, {"member": "0.38 nm, of Rh2", "note": "It has moments in r²SCAN, unlike the bulk in these runs. r²SCAN tends to overestimate a metal's moments, so they may be too large or spurious. The methods differ by over half on the largest moment, which is part of their spread.", "r²SCAN": 1.93, "PBEsol": 2.64, "RPBE": 2.26}, {"member": "0.76 nm, of Rh4", "note": "It has moments in r²SCAN, unlike the bulk in these runs. r²SCAN tends to overestimate a metal's moments, so they may be too large or spurious. The methods differ by over half on the largest moment, which is part of their spread.", "r²SCAN": 1.81, "PBEsol": 2.57, "RPBE": 2.13, "PBEsol+SOC": 2.34}, {"member": "0.95 nm, of Rh5", "r²SCAN": 1.88, "PBEsol": 1.91, "RPBE": 1.85, "PBEsol+SOC": 1.8}, {"member": "1.14 nm, of Rh6", "r²SCAN": 1.9, "PBEsol": 1.92, "RPBE": 1.85, "PBEsol+SOC": 1.78}, {"member": "1.33 nm, of Rh7", "r²SCAN": 1.83, "PBEsol": 1.85, "RPBE": 1.78, "PBEsol+SOC": 1.77}, {"member": "1.71 nm, of Rh9", "r²SCAN": 1.8, "PBEsol": 1.85, "RPBE": 1.77, "PBEsol+SOC": 1.73}, {"member": "2.28 nm, of Rh12", "r²SCAN": 1.89, "PBEsol": 1.95, "RPBE": 1.86, "PBEsol+SOC": 1.82}, {"member": "3.04 nm, of Rh16", "r²SCAN": 1.86, "PBEsol": 1.92, "RPBE": 1.84, "PBEsol+SOC": 1.83}], "agreement": {"margin": 0.07, "all methods": {"on_each_member's_sign": {"agree": 9, "disagree": 0}, "on_each_pair's_order": {"agree": 11, "disagree": 2, "too_close_to_tell": 23}}, "PBEsol against r²SCAN": {"on_each_member's_sign": {"agree": 9, "disagree": 0}, "on_each_pair's_order": {"agree": 11, "disagree": 2, "too_close_to_tell": 23}, "mean_difference": 0.198, "mean_absolute_difference_as_percent_of_the_mean_size": 10.0, "mean_absolute_difference_in_changes_between_members_as_percent_of_their_mean_size": 100.6}, "RPBE against r²SCAN": {"on_each_member's_sign": {"agree": 9, "disagree": 0}, "on_each_pair's_order": {"agree": 14, "disagree": 2, "too_close_to_tell": 20}, "mean_difference": 0.0433, "mean_absolute_difference_as_percent_of_the_mean_size": 5.1, "mean_absolute_difference_in_changes_between_members_as_percent_of_their_mean_size": 52.8}, "PBEsol+SOC against r²SCAN": {"on_each_member's_sign": {"agree": 7, "disagree": 0}, "on_each_pair's_order": {"agree": 1, "disagree": 2, "too_close_to_tell": 18}, "mean_difference": 0.0143, "mean_absolute_difference_as_percent_of_the_mean_size": 7.4, "mean_absolute_difference_in_changes_between_members_as_percent_of_their_mean_size": null}}}, {"quantity": "the excess energy over the bulk and any surplus element, for the nominal surface, as a mean of both faces, in J/m²", "methods_and_checks": [{"for": ["0.19 nm, of Rh", "0.38 nm, of Rh2"], "about": "Plane-wave DFT in VASP, for perfect, free-standing cuts through the crystal, relaxed in r²SCAN in their shortest repeat, and scaled to each other method's lattice. Sizes are nominal. The ballistic conductance counts the open channels at 300 K, and isn't a resistivity. It hasn't been checked against measurements."}, {"for": ["0.76 nm, of Rh4", "0.95 nm, of Rh5", "1.14 nm, of Rh6", "1.33 nm, of Rh7", "1.71 nm, of Rh9", "2.28 nm, of Rh12", "3.04 nm, of Rh16"], "about": "Plane-wave DFT in VASP, for perfect, free-standing cuts through the crystal, relaxed in r²SCAN in their shortest repeat, and scaled to each other method's lattice. PBEsol+SOC has spin–orbit coupling. Sizes are nominal. The ballistic conductance counts the open channels at 300 K, and isn't a resistivity. It hasn't been checked against measurements."}], "members": [{"member": "0.19 nm, of Rh", "note": "It has moments in r²SCAN, unlike the bulk in these runs. r²SCAN tends to overestimate a metal's moments, so they may be too large or spurious.", "r²SCAN": 2.62, "PBEsol": 3.0, "RPBE": 2.22}, {"member": "0.38 nm, of Rh2", "note": "It has moments in r²SCAN, unlike the bulk in these runs. r²SCAN tends to overestimate a metal's moments, so they may be too large or spurious. The methods differ by over half on the largest moment, which is part of their spread.", "r²SCAN": 2.58, "PBEsol": 2.83, "RPBE": 2.13}, {"member": "0.76 nm, of Rh4", "note": "It has moments in r²SCAN, unlike the bulk in these runs. r²SCAN tends to overestimate a metal's moments, so they may be too large or spurious. The methods differ by over half on the largest moment, which is part of their spread.", "r²SCAN": 2.66, "PBEsol": 2.88, "RPBE": 2.18}, {"member": "0.95 nm, of Rh5", "r²SCAN": 2.62, "PBEsol": 2.81, "RPBE": 2.12}, {"member": "1.14 nm, of Rh6", "r²SCAN": 2.6, "PBEsol": 2.79, "RPBE": 2.1}, {"member": "1.33 nm, of Rh7", "r²SCAN": 2.6, "PBEsol": 2.79, "RPBE": 2.1}, {"member": "1.71 nm, of Rh9", "r²SCAN": 2.6, "PBEsol": 2.8, "RPBE": 2.11}, {"member": "2.28 nm, of Rh12", "r²SCAN": 2.61, "PBEsol": 2.8, "RPBE": 2.11}, {"member": "3.04 nm, of Rh16", "r²SCAN": 2.6, "PBEsol": 2.79, "RPBE": 2.1}], "agreement": {"margin": 0.03, "all methods": {"on_each_member's_sign": {"agree": 9, "disagree": 0}, "on_each_pair's_order": {"agree": 8, "disagree": 1, "too_close_to_tell": 27}}, "PBEsol against r²SCAN": {"on_each_member's_sign": {"agree": 9, "disagree": 0}, "on_each_pair's_order": {"agree": 8, "disagree": 1, "too_close_to_tell": 27}, "mean_difference": 0.222, "mean_absolute_difference_as_percent_of_the_mean_size": 8.5, "mean_absolute_difference_in_changes_between_members_as_percent_of_their_mean_size": null}, "RPBE against r²SCAN": {"on_each_member's_sign": {"agree": 9, "disagree": 0}, "on_each_pair's_order": {"agree": 8, "disagree": 1, "too_close_to_tell": 27}, "mean_difference": -0.48, "mean_absolute_difference_as_percent_of_the_mean_size": 18.4, "mean_absolute_difference_in_changes_between_members_as_percent_of_their_mean_size": null}}}]}